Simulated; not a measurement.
{"formula": "FrTaN2", "space_group": "I-42d", "property": "effective masses", "method": {"name": "r²SCAN without spin–orbit coupling or phonons, as the bare bands' conductivity masses, averaged over each edge's carriers at 300 K", "program": "The DFT code and BoltzTraP2 26.3.1", "known_error": "In our tests against HSE06 with spin–orbit coupling, r²SCAN's mean masses were 8% off for the electrons of 12 semiconductors and 13% off for the holes of nine, which were mostly too light."}, "notes": ["A carrier's mass is the harmonic mean over directions.", "The distance to the next band is the least at one k-point, among the states within 0.1 eV of the edge.", "Spin–orbit coupling on its heavy atoms can change the masses markedly.", "Coordinates of k are in the reciprocal axes of the conventional cell.", "The remaining notes are on the crystal's structure and ground state.", "Nearly all the compounds of Fr from which the hull is built are copies of like elements' compounds, so a missing competing phase is likelier than usual.", "The gap in r²SCAN is typically 20 to 30% too narrow, by our tests."], "structure": {"cell": {"a": 6.298, "c": 8.91}, "sites": [["Fr", "4a", 0, 0, 0], ["Ta", "4b", 0, 0, 0.5], ["N", "8d", 0.4877, 0.25, 0.125]], "relaxed_in": "r²SCAN", "starting_structure": "a guess, made by putting other elements into another crystal's structure, with its cell estimated from like compounds, by learned potentials and a fit to DFT's volumes"}, "values": {"electron_mass_mₑ": 0.54, "electron_masses_by_direction_mₑ": {"in the ab plane": 0.49, "along c": 0.68}, "electron_density_of_states_mass_mₑ": 0.74, "effective_density_of_conduction_states_at_300_K_per_cm3": 1.6e+19, "conduction_bottom_at": "near k = (0, 0, 0.1)", "distance_to_the_next_conduction_band_eV": 0.0, "hole_mass_mₑ": 0.59, "hole_masses_by_direction_mₑ": {"in the ab plane": 0.59, "along c": 0.6}, "hole_density_of_states_mass_mₑ": 4.4, "effective_density_of_valence_states_at_300_K_per_cm3": 2.3e+20, "valence_top_at": "zone-boundary point k = (0.5, 0, 0.5)", "distance_to_the_next_valence_band_eV": 0.0}, "ground_state": {"method": "r²SCAN", "program": "dft", "energy_above_hull_meV_per_atom": 0, "magnetic_order": "none"}, "run_times": {"this_property": ["r²SCAN single point with band energies, 2 runs (8 atoms, 75 k-points): 11 s (bands at 1 k-point) and 18 s (bands at 40 k-points) on 4 vCPUs (Intel Xeon).", "r²SCAN single point with band energies, 5 runs (8 atoms, 75 k-points): from 22 s (bands at 166 k-points) to 34 s (bands at 320 k-points) on 16 vCPUs (Intel Xeon), summing to 2.3 min.", "BoltzTraP2, band interpolation and Boltzmann transport (8 atoms, 6 bands, 685 irreducible k-points): 24 s on 4 vCPUs (AMD EPYC).", "Together these used 40 vCPU-minutes."]}}